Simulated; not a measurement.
{"reaction": "Ru(CH3)Cp(CO)2 + HCl → Ru(CH3)Cl(CO)2 + CpH", "what": "Protolysis in the gas: the Cl of HCl takes the place of Cp on Ru, and that leaves with its H.", "abbreviations": {"CpH": "cyclopentadiene, C5H6", "Cp": "cyclopentadienyl, C5H5"}, "about": "One reaction of two uncharged molecules in the gas. The first is a precursor for atomic layer or chemical vapour deposition, a fragment of one or the product of its earlier exchanges, and the other a co-reactant, etchant, by-product or radical that it may meet. Such reactions run where doses overlap, and are only analogues of those on a surface. The reaction was listed by rule, so the same pair may react faster in another way, and its molecules may never have been made. Each is taken as a monomer, though some, such as BH3 and many of Al's, dimerise. Formulas show which atoms are joined, and no multiple bonds.", "method": {"program": "PySCF 2.15.1, in Gaussian basis sets with density fitting. Elements beyond Kr have scalar-relativistic core potentials, and lighter ones no relativity.", "search": "The learned potential OrbMol-v2 searched each molecule's shapes, conformers and spins. It sought the path from random guesses with the bonds half made, and by drawing the free molecules together, and followed each saddle down on both sides. Isomers of one complex are taken to interconvert freely.", "structures": "The lowest few forms of each molecule and the lowest path's saddles were relaxed in ωB97X-D3(BJ), in def2-TZVP with def2-SVP on C and H. So were that path's intermediates, and the reactants' complex and the deepest one where the potential binds them by over 34 kJ/mol, in one whole spin. That functional also gave the harmonic vibrations (by finite differences), the dipoles, the Mayer bond orders and the Hirshfeld charges, whose free atoms are spherical, spin-restricted Hartree–Fock ones. A structure that is marked as repeated is ωB97X-V's instead, as are its vibrations.", "energies": "Single points on those structures in def2-TZVPD, with no counterpoise correction. ωB97M-V is the main method, and each molecule has the spin that is lowest in it. Open shells are unrestricted, and so is a singlet saddle, pair's complex or molecule with a partly filled d shell, where ωB97X-D3(BJ) finds that lower. Those states were tested for stability only in that functional, from which the others start. The d⁰ molecules of Cr, Ru and Os were tested too, unless a doubt says otherwise, but are taken as open shells only where all four functionals prefer that by 8 kJ/mol or more, since exact exchange favours it. Other singlet molecules are restricted and untested. r²SCAN has no exact exchange, and usually puts barriers too low. Spin–orbit coupling is left out, but for the levels of free O, OH and halogen atoms, which are from separate first-order PBE0 runs in our DFT code.", "thermal_terms": "Ideal gases at 1 bar, of rigid rotors with unscaled harmonic vibrations, each in one conformer. The entropy of modes under about 100 cm⁻¹ is damped by Grimme's formula. All the methods share these terms.", "rates": "Transition-state theory from the free reactants over each saddle, with Eckart's tunnelling. That is in series with their meeting, as hard spheres 5 Å across, and with the products' parting, by detailed balance with such a meeting (or for a single product, with its falling apart at kT/h). They're forward rates, in the limit of high pressure, with any complex in a steady state. An error of 10 kJ/mol changes one eightfold at 300 °C. The shared entropies' error can be tenfold too, and isn't in the spread."}, "known_errors": ["Against measurements on small molecules, ωB97M-V missed three of our five marks. Its reaction enthalpies are off by 7 kJ/mol on average (8%) in 27 cases with no transition metal, which passed, and by 20 (24%) in 14 with one, which missed. Its 16 rates of abstraction are off threefold on average, which passed. Its 12 other rates are off twentyfold, and their changes between like cases by 106%, which missed. The worst are its only two of transition metals: Ti(NMe2)4 with NH3 is ten million times too slow, for no known reason, and Fe(CO)4 with H2, which changes spin, 20,000 times too fast. Its 20 activation energies are off by 7 kJ/mol (42%), which missed. In that order CCSD(T), which lacks that Ti case, is off by 6%, 16%, elevenfold, eightfold and 21%. Four more cases have no calculated rate. Nearly all the rates are of silanes and germanes, and none is of Mo, W, Ru, Rh or Ir, nor of an exchange between centres, a silylation, an addition to an oxo or a transfer of O.", "In 47 random cases with a rate, most of them small, a separate search from other random starts gave one over ten times higher in 1 (2%), by 300,000 times, and over ten times lower in 2.", "DFT refines only the potential's lowest saddle for a stage, unless that fails. "], "molecules": {"Ru(CH3)Cp(CO)2": {"spin": "singlet", "reacting_bonds": ["Ru–C 2.25 Å, order 0.38; summed over that group's 5 donor atoms, 1.84"], "charges_e": ["Ru +0.33"], "dipole_D": 3.07, "symmetry_number": 1}, "HCl": {"spin": "singlet", "reacting_bonds": ["H–Cl 1.28 Å, order 0.99"], "dipole_D": 1.26, "symmetry_number": 1}, "Ru(CH3)Cl(CO)2": {"spin": "singlet", "reacting_bonds": ["Ru–Cl 2.27 Å, order 0.85"], "charges_e": ["Ru +0.41"], "dipole_D": 2.6, "symmetry_number": 1}, "CpH": {"spin": "singlet", "reacting_bonds": ["H–C 1.11 Å, order 0.92"], "dipole_D": 0.49, "symmetry_number": 2}}, "reaction_enthalpy_at_298_K_kJ_mol": {"ωB97M-V": 124.8, "PW6B95-D3(BJ)": 115.3, "PBE0-D3(BJ)": 110.6, "r²SCAN-D4": 100.2, "range": "24.6 kJ/mol, 22% of their mean size", "signs": "agree"}, "of_which_zero_point_kJ_mol": 5.5, "reaction_entropy_at_298_K_J_mol_K": 56.8, "ωB97M-V_reaction_free_energy_at_1_bar_kJ_mol": {"100 °C": 103.6, "200 °C": 98.1, "300 °C": 92.7, "400 °C": 87.5}, "paths": [{"whole_spin": "singlet", "tries": 128, "path": "The lowest found. A lower one may exist.", "stages": [{"repeated": "So it was repeated in ωB97X-V, which gave any structure and vibrations here.", "saddle_between": "the reactants' complex and the products' complex, by descents in DFT", "imaginary_mode_cm-1": "118i", "enthalpy_over_the_free_reactants_at_298_K_kJ_mol": {"ωB97M-V": 130.0, "PW6B95-D3(BJ)": 122.6, "PBE0-D3(BJ)": 113.9, "r²SCAN-D4": 101.2, "range": "28.8 kJ/mol, 25% of their mean size", "signs": "agree"}, "of_which_zero_point_kJ_mol": -2.2, "entropy_at_298_K_J_mol_K": -130.1, "parting": ["Ru–C 2.34 Å, order 0.36; summed over that group's 5 donor atoms, 1.07", "H–Cl 1.33 Å, order 0.82"], "forming": ["Ru–Cl 2.77 Å, order 0.27", "H–C 1.86 Å, order 0.12"], "charge_on_the_first_reactants_atoms_e": -0.06, "structure_Å": "Ru 0.00 0.00 0.00; C -1.37 0.19 -1.56; H -2.09 -0.64 -1.47; H -1.92 1.14 -1.43; H -0.95 0.18 -2.58; C -1.90 0.48 2.18; H -2.99 0.43 2.06; C -1.05 1.43 1.52; H -1.39 2.34 1.03; C 0.29 1.18 2.00; H 1.16 1.83 1.87; C 0.26 0.02 2.79; H 1.12 -0.44 3.29; C -1.11 -0.37 2.96; H -1.47 -1.17 3.62; C 0.96 -1.19 -1.08; O 1.56 -1.88 -1.76; C 0.90 1.39 -0.73; O 1.45 2.27 -1.23; Cl -1.21 -2.41 0.61; H -1.38 -1.75 1.74"}], "lowest_complexes_found": [{"what": "the products' complex", "enthalpy_over_the_free_reactants_at_298_K_kJ_mol": {"ωB97M-V": 37.7, "PW6B95-D3(BJ)": 39.3, "PBE0-D3(BJ)": 36.3, "r²SCAN-D4": 25.8, "range": "13.5 kJ/mol, 39% of their mean size", "signs": "agree"}, "entropy_at_298_K_J_mol_K": -124.9, "parting": ["Ru–C 2.31 Å, order 0.34; summed over that group's 5 donor atoms, 0.81", "H–Cl 5.49 Å, order 0.00"], "forming": ["Ru–Cl 2.41 Å, order 0.72", "H–C 1.10 Å, order 0.94"], "charge_on_the_first_reactants_atoms_e": 0.3}]}], "rates": {"°C": [100, 200, 300, 400], "log10_rate_constant_cm3_per_molecule_and_s": {"ωB97M-V": [-31.5, -27.5, -24.8, -23.0], "PW6B95-D3(BJ)": [-30.4, -26.6, -24.2, -22.4], "PBE0-D3(BJ)": [-29.2, -25.7, -23.4, -21.7], "r²SCAN-D4": [-27.4, -24.3, -22.2, -20.7], "range": [4.1, 3.2, 2.6, 2.3]}, "ωB97M-V_log10_chance_per_collision": [-22.0, -18.1, -15.5, -13.7], "ωB97M-V_limited_at_300_°C_by": "a saddle", "ωB97M-V_tunnelling_factor_at_the_highest_saddle": [1.0, 1.0, 1.0, 1.0]}, "doubts": ["Some of these results are doubtful; see the notes after them."], "notes_on_the_results": {"doubts": ["On the potential the singlet saddle's descent towards the reactants stops in a strained form, about 125 kJ/mol over them. The way between the two wasn't sought, so the barrier may be higher."]}, "run_times": ["search over shapes, conformers and spins, with the learned potential OrbMol-v2, 4 runs (2 to 19 atoms): 10 to 166 s each on 4 vCPUs (AMD EPYC).", "ωB97X-D3(BJ) relaxations and vibrations, and single points in four functionals, in PySCF, 2 runs (10 to 19 atoms): 544 to 2,860 s each on 8 vCPUs (AMD EPYC).", "ωB97X-D3(BJ) relaxations and vibrations, and single points in four functionals, in PySCF, 2 runs (2 to 11 atoms): 8 to 154 s each on 4 vCPUs (AMD EPYC).", "search for a reaction's path, with the learned potential OrbMol-v2, 2 runs (21 atoms): 888 to 971 s each on 16 vCPUs (AMD EPYC).", "ωB97X-D3(BJ) saddle search and vibrations, and single points in four functionals, in PySCF (21 atoms): 5,357 s on 16 vCPUs (AMD EPYC).", "ωB97X-V saddle search and vibrations, and single points in four functionals, in PySCF (21 atoms): 10,006 s on 32 vCPUs (AMD EPYC).", "ωB97X-D3(BJ) relaxation of a complex, its vibrations, and single points in four functionals, in PySCF (21 atoms): 1,592 s on 16 vCPUs (AMD EPYC)."]}